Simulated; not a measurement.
{"series": "The 180° wall on (10-10), the zigzag inversion boundary IDB*, in GaN alloyed with In, in arrangement 1", "what_changes": "the share of its Ga that is replaced", "about": "These values are gathered from the members' own records, and the series may have further members that aren't given here. A pair of members is compared in the methods that have both. The methods disagree on it if two put it in opposite orders, each by more than any stated margin, and it's otherwise too close to tell if one is within that margin. Signs are counted likewise. A percentage is null where the mean size is within the margin. Agreement between methods doesn't show that they're right.", "quantities": [{"quantity": "the wall's energy, in mJ/m²", "methods_and_checks": ["Plane-wave PAW DFT at 0 K in the DFT code. The structures are r²SCAN+rVV10's, and the other methods are single points on those, scaled to their own lattices. No directly measured wall energy was found to check these against."], "members": [{"member": "8.3%", "r²SCAN+rVV10": 319.0, "r²SCAN": 300.0, "PBEsol": 297.0, "LDA": 324.0, "HSE06": 289.0}, {"member": "16.7%", "r²SCAN+rVV10": 311.0, "r²SCAN": 292.0, "PBEsol": 289.0, "LDA": 316.0, "HSE06": 282.0}, {"member": "25.0%", "r²SCAN+rVV10": 290.0, "r²SCAN": 272.0, "PBEsol": 269.0, "LDA": 295.0, "HSE06": 262.0}, {"member": "33.3%", "r²SCAN+rVV10": 288.0, "r²SCAN": 270.0, "PBEsol": 266.0, "LDA": 292.0, "HSE06": 258.0}], "agreement": {"margin": 10.0, "all methods": {"on_each_member's_sign": {"agree": 4, "disagree": 0}, "on_each_pair's_order": {"agree": 4, "disagree": 0, "too_close_to_tell": 2}}, "r²SCAN against r²SCAN+rVV10": {"on_each_member's_sign": {"agree": 4, "disagree": 0}, "on_each_pair's_order": {"agree": 4, "disagree": 0, "too_close_to_tell": 2}, "mean_difference": -18.5, "mean_absolute_difference_as_percent_of_the_mean_size": 6.1, "mean_absolute_difference_in_changes_between_members_as_percent_of_their_mean_size": 3.5}, "PBEsol against r²SCAN+rVV10": {"on_each_member's_sign": {"agree": 4, "disagree": 0}, "on_each_pair's_order": {"agree": 4, "disagree": 0, "too_close_to_tell": 2}, "mean_difference": -21.8, "mean_absolute_difference_as_percent_of_the_mean_size": 7.2, "mean_absolute_difference_in_changes_between_members_as_percent_of_their_mean_size": 2.6}, "LDA against r²SCAN+rVV10": {"on_each_member's_sign": {"agree": 4, "disagree": 0}, "on_each_pair's_order": {"agree": 4, "disagree": 0, "too_close_to_tell": 2}, "mean_difference": 4.75, "mean_absolute_difference_as_percent_of_the_mean_size": 1.6, "mean_absolute_difference_in_changes_between_members_as_percent_of_their_mean_size": 2.6}, "HSE06 against r²SCAN+rVV10": {"on_each_member's_sign": {"agree": 4, "disagree": 0}, "on_each_pair's_order": {"agree": 4, "disagree": 0, "too_close_to_tell": 2}, "mean_difference": -29.2, "mean_absolute_difference_as_percent_of_the_mean_size": 9.7, "mean_absolute_difference_in_changes_between_members_as_percent_of_their_mean_size": 6.1}}}, {"quantity": "the mean barrier to one step of the wall, in mJ/m²", "methods_and_checks": ["Plane-wave PAW DFT at 0 K in the DFT code. The structures are r²SCAN+rVV10's, and the other methods are single points on those, scaled to their own lattices. These barriers are for a periodic cell, and none has been checked against a measurement. In AlN eight defects' effects on one changed by 100% of their mean size, on average, in a cell of twice the area. The wall was held flat, so that all the rows of atoms in one plane reverse together. A wall that moves row by row meets lower barriers."], "members": [{"member": "8.3%", "r²SCAN+rVV10": 572.0, "r²SCAN": 566.0, "PBEsol": 546.0, "LDA": 582.0, "HSE06": 568.0}, {"member": "16.7%", "r²SCAN+rVV10": 555.0, "r²SCAN": 549.0, "PBEsol": 529.0, "LDA": 564.0, "HSE06": 552.0}, {"member": "25.0%", "r²SCAN+rVV10": 520.0, "r²SCAN": 514.0, "PBEsol": 496.0, "LDA": 529.0, "HSE06": 517.0}, {"member": "33.3%", "r²SCAN+rVV10": 543.0, "r²SCAN": 538.0, "PBEsol": 518.0, "LDA": 552.0, "HSE06": 541.0}], "agreement": {"margin": 10.0, "all methods": {"on_each_member's_sign": {"agree": 4, "disagree": 0}, "on_each_pair's_order": {"agree": 6, "disagree": 0}}, "r²SCAN against r²SCAN+rVV10": {"on_each_member's_sign": {"agree": 4, "disagree": 0}, "on_each_pair's_order": {"agree": 6, "disagree": 0}, "mean_difference": -5.75, "mean_absolute_difference_as_percent_of_the_mean_size": 1.1, "mean_absolute_difference_in_changes_between_members_as_percent_of_their_mean_size": 1.8}, "PBEsol against r²SCAN+rVV10": {"on_each_member's_sign": {"agree": 4, "disagree": 0}, "on_each_pair's_order": {"agree": 6, "disagree": 0}, "mean_difference": -25.2, "mean_absolute_difference_as_percent_of_the_mean_size": 4.6, "mean_absolute_difference_in_changes_between_members_as_percent_of_their_mean_size": 4.2}, "LDA against r²SCAN+rVV10": {"on_each_member's_sign": {"agree": 4, "disagree": 0}, "on_each_pair's_order": {"agree": 6, "disagree": 0}, "mean_difference": 9.25, "mean_absolute_difference_as_percent_of_the_mean_size": 1.7, "mean_absolute_difference_in_changes_between_members_as_percent_of_their_mean_size": 1.8}, "HSE06 against r²SCAN+rVV10": {"on_each_member's_sign": {"agree": 4, "disagree": 0}, "on_each_pair's_order": {"agree": 6, "disagree": 0}, "mean_difference": -3.0, "mean_absolute_difference_as_percent_of_the_mean_size": 0.5, "mean_absolute_difference_in_changes_between_members_as_percent_of_their_mean_size": 3.6}}}]}